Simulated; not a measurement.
{"material": "Pnma PtSi(101) on I4/m Ga₂Te₅(100)", "family": "metals on semiconductors and insulators", "design": {"substrate": "Ga2Te5", "film": "PtSi", "fit": 1}, "method": "One abrupt interface between two stoichiometric slabs in vacuum, at 0 K, with the film strained to the substrate. Indices are on the axes of each space group's standard setting. Each crystal was relaxed beforehand in r²SCAN+rVV10 in VASP. The learned potential PET-MAD ranked its faces and endings, and with D3 chose the arrangement, and but for magnetic metals and some other magnets set the film's thinning and inner displacements and each slab's far face, which DFT holds as they are. r²SCAN+rVV10 in our DFT code (PAW, 480 eV, dipole correction) relaxed up to 6 Å on each side of the interface, and the same atoms of each slab alone, for up to three pairs of endings. The values are those of the pair with the highest work of separation less the cost of its two cuts, which is the potential's less what the bare slabs gain in DFT. Band edges are those of the unstrained bulk crystals in HSE06, plus any spin–orbit shift from r²SCAN in VASP, lined up by the atoms' potentials in each slab's middle, and followed to the interface along any field there.", "check_against_measurements": {"summary": "The barriers were compared with published measurements on 249 pairs, whatever face was measured and with a pair's two barriers related by its measured gap, and were 0.45 eV off for electrons and 0.53 for holes (root mean square), with the largest misses on wide gaps. Their differences between two substrates under one metal beat predicting none, though for electrons only narrowly without the gaps of over 5 eV, but those between two metals on one substrate didn't: they were 0.44 eV off against 0.38, though 70% of those measured at 0.2 eV or more had the right sign. The works were compared with those of 62 pairs, mostly from liquid drops on ceramics or glass and then raised by 28% (the median by which the solid metals' calculated surface energies exceed their liquids' measured surface tensions), and were 0.76 J/m² too high on average, most of all on nitrides, SiC and diamond, and their differences were worse than predicting none (1.04 against 0.54 J/m²). The dipole is unchecked. Where two metals' barriers were calculated to differ by 0.65 eV or more, the measured difference was typically a third of that, so a ranking of metals is the calculation's, and may not hold in real contacts. The 25 electron barriers that were calculated at 0.6 eV or less, with 1.5 eV or more for holes, were 0.5 eV too low on average. About a fifth of the library was added after this comparison: most of its magnets, ordered alloys and semimetals, every crystal of over 24 atoms, and those with Pr, Nd or a noble gas. Eleven electron barriers with those metals, seven of them Cr's, were then 0.77 eV off, or 0.43 without Cr on BN, which was 2.2 eV too low. Three more were stopped unfinished.", "properties": {"electron barrier": {"bar": "missed, with an error in a change of substrate of 0.63 eV, against a bar of 0.40 and 1.31 for predicting no change", "least_change_taken_as_resolved": "0.65 eV"}, "hole barrier": {"bar": "missed, with an error in a change of substrate of 0.80 eV, against a bar of 0.40 and 1.71 for predicting no change", "least_change_taken_as_resolved": "0.8 eV"}}, "failed": {"a barrier's change between two metals on one substrate": "an error of 0.44 eV, against a bar of 0.40 and 0.38 for predicting no change", "work of separation": "an error in a change of 1.04 J/m², against a bar of 0.45 and 0.54 for predicting no change"}}, "known_limit": "Against measurements of liquid metals on crystals with a gap, this method's works of separation did worse than predicting no change. They are those of ideal, clean faces, and can be many times the measured ones, above all on diamond, SiC and nitrides.", "warnings": ["Nothing tests how far the two crystals would react in time, or whether this interface could be grown. Other faces, endings or oxygen contents can give very different values."], "caution": "Some of these results are doubtful; see the notes after them.", "substrate": {"formula": "Ga2Te5", "space_group": "I4/m", "lattice_lengths_A": [8.016, 8.016, 6.861], "face": "(100)", "cells_in_the_ending": 1, "outer_planes_before_relaxing": "Te₂, Ga₂Te at 1.5 Å, Te₂ at 2.9 Å", "on_the_relaxed_bare_face": "each element's outermost atom lies at a depth of 0.0 Å for Te and 1.4 Å for Ga", "hse06_gap_eV": 1.5, "r2scan_rvv10_gap_without_spin_orbit_coupling_eV": 1.18, "spin_orbit_coupling_included": true, "bare_ionisation_energy_eV": 5.89, "bare_electron_affinity_eV": 4.39}, "film": {"formula": "PtSi", "space_group": "Pnma", "lattice_lengths_A": [5.611, 3.606, 5.932], "face": "(101)", "cells_in_the_ending": 1, "outer_planes_before_relaxing": "Pt₂Si, Si at 0.9 Å, Si at 1.7 Å, Pt₂Si at 2.5 Å", "on_the_relaxed_bare_face": "each element's outermost atom lies at a depth of 0.0 Å for Si and 0.5 Å for Pt", "note": "The lattice lengths are the unstrained crystal's, and the bare levels the strained film's.", "bare_work_function_eV": 5.08}, "fit": "2 cells of PtSi(101) on 1 of Ga₂Te₅(100), with [010] along [001], in 55.0 Å² and 90 atoms; the film is strained by −1.8% and −4.9% in the plane and +3.6% along its normal", "values": {"electron_barrier_eV": 1.29, "hole_barrier_eV": 0.2, "work_of_separation_J_per_m2": 1.1, "shortest_distance_across_A": 2.62, "interface_dipole_eV": -0.6}, "standard_errors": {}, "definitions": {"electron_barrier_eV": "The substrate's conduction edge less the Fermi level.", "hole_barrier_eV": "The Fermi level less the substrate's valence edge.", "work_of_separation_J_per_m2": "The energy to part the interface into two relaxed slabs, with the film still strained.", "shortest_distance_across_A": "The shortest distance between an atom of the substrate and one of the film.", "interface_dipole_eV": "How far joining raises the film's levels against the substrate's, from where a common vacuum level puts them."}, "search": ["the learned potential PET-MAD, with D3's dispersion, relaxed 32 placings, and has a work of separation of 1.09 J/m² for this one", "Ga₂Te₅ ends, before relaxing and in one cell of its face, in Te₂, Ga₂Te at 1.5 Å, Te₂ at 2.9 Å", "PtSi ends, before relaxing and in one cell of its face, in Pt₂Si, Si at 0.9 Å, Si at 1.7 Å, Pt₂Si at 2.5 Å"], "other_endings": [], "bonding": "shortest distance across 2.62 Å (Pt–Te, the film's atom first); contacts within 1.17 times their covalent radii and 0.7 Å of both atoms' shortest: Pt–Te 7.3 per nm² at 2.62–2.74 Å", "structure": {"cell_A": [[6.861, 0.0, 0.0], [0.0, 8.016, 0.0], [0.0, 0.0, 50.4]], "symbols": "Te Te Ga Ga Te Te Te Te Te Ga Ga Te Te Te Te Te Ga Ga Te Te Te Te Te Ga Ga Te Te Te Te Te Ga Ga Te Te Te Te Te Ga Ga Te Te Te Pt Pt Si Si Si Si Pt Pt Pt Pt Si Si Si Si Pt Pt Pt Pt Si Si Si Si Pt Pt Pt Pt Si Si Si Si Pt Pt Pt Pt Si Si Si Si Pt Pt Pt Pt Si Si Si Si Pt Pt", "substrate_atoms": 42, "positions_from_the_learned_potential_A": [[3.43, 1.29, 7.23], [6.86, 6.47, 7.15], [1.67, 7.83, 8.56], [5.19, 7.83, 8.56], [3.43, 3.82, 8.83], [6.86, 1.38, 9.94], [3.43, 6.61, 10.15], [6.86, 5.33, 11.1], [3.43, 2.45, 11.24], [5.15, 4.01, 12.59], [1.72, 4.01, 12.59], [0.0, 0.0, 12.59], [3.43, 5.49, 13.96], [0.0, 2.64, 14.08], [3.43, 1.36, 15.12], [0.0, 6.53, 15.24], [1.72, 0.0, 16.6], [5.15, 0.0, 16.6], [3.43, 4.01, 16.6], [0.0, 1.48, 17.96], [3.43, 6.65, 18.08], [0.0, 5.37, 19.12], [3.43, 2.52, 19.24], [5.15, 4.01, 20.61], [1.72, 4.01, 20.61], [0.0, 0.0, 20.61], [3.43, 5.49, 21.97], [0.0, 2.64, 22.09], [3.43, 1.36, 23.13], [0.0, 6.53, 23.25], [1.72, 0.0, 24.62], [5.15, 0.0, 24.62], [3.43, 4.01, 24.62], [6.86, 1.33, 26.07], [3.42, 6.63, 26.1], [0.0, 5.52, 27.28], [3.43, 2.41, 27.2], [5.06, 4.05, 28.41], [1.8, 4.04, 28.42], [6.85, 7.73, 30.24], [3.42, 5.25, 30.12], [0.0, 2.71, 29.88], [1.7, 0.54, 43.14], [6.85, 4.53, 43.1], [6.85, 2.17, 43.25], [6.85, 6.83, 42.51], [1.71, 4.78, 41.54], [1.71, 1.42, 40.98], [1.7, 7.06, 40.61], [6.85, 3.02, 40.6], [1.7, 4.71, 39.04], [6.85, 0.7, 39.0], [6.85, 6.36, 38.8], [6.85, 2.99, 38.18], [1.7, 1.0, 37.33], [1.71, 5.66, 36.7], [1.7, 3.3, 36.47], [6.85, 7.31, 36.44], [1.74, 0.94, 34.88], [6.85, 4.95, 34.83], [6.86, 2.55, 34.6], [6.85, 7.26, 33.97], [1.68, 5.26, 32.99], [1.78, 1.91, 32.51], [1.65, 7.58, 32.31], [6.85, 3.5, 32.38], [5.13, 0.54, 43.14], [3.42, 4.53, 43.1], [3.42, 2.17, 43.25], [3.42, 6.83, 42.51], [5.14, 4.78, 41.54], [5.14, 1.42, 40.98], [5.13, 7.06, 40.61], [3.42, 3.02, 40.6], [5.14, 4.71, 39.04], [3.42, 0.7, 39.0], [3.42, 6.36, 38.8], [3.42, 2.99, 38.18], [5.13, 1.0, 37.33], [5.14, 5.66, 36.69], [5.13, 3.3, 36.47], [3.42, 7.3, 36.45], [5.11, 0.94, 34.88], [3.41, 4.99, 34.85], [3.42, 2.63, 34.55], [3.42, 7.23, 33.88], [5.16, 5.26, 33.0], [5.07, 1.89, 32.51], [5.18, 7.58, 32.31], [3.43, 3.58, 32.3]], "relaxed_positions_A": [[3.43, 1.29, 7.23], [6.86, 6.47, 7.15], [1.67, 7.83, 8.56], [5.19, 7.83, 8.56], [3.43, 3.82, 8.83], [6.86, 1.38, 9.94], [3.43, 6.61, 10.15], [6.86, 5.33, 11.1], [3.43, 2.45, 11.24], [5.15, 4.01, 12.59], [1.72, 4.01, 12.59], [0.0, 0.0, 12.59], [3.43, 5.49, 13.96], [0.0, 2.64, 14.08], [3.43, 1.36, 15.12], [0.0, 6.53, 15.24], [1.72, 0.0, 16.6], [5.15, 0.0, 16.6], [3.43, 4.01, 16.6], [0.0, 1.48, 17.96], [3.43, 6.65, 18.08], [0.0, 5.37, 19.12], [3.43, 2.52, 19.24], [5.15, 4.01, 20.61], [1.72, 4.01, 20.61], [0.0, 0.0, 20.61], [3.43, 5.49, 21.97], [0.0, 2.64, 22.09], [3.43, 1.36, 23.13], [0.0, 6.53, 23.25], [1.72, 0.0, 24.62], [5.15, 0.0, 24.62], [3.43, 4.01, 24.62], [6.86, 1.4, 26.02], [3.43, 6.63, 26.1], [-0.0, 5.5, 27.2], [3.43, 2.43, 27.21], [5.06, 4.08, 28.4], [1.79, 4.08, 28.4], [6.85, 7.77, 30.33], [3.42, 5.27, 30.11], [-0.01, 2.8, 29.91], [1.7, 0.49, 43.14], [6.85, 4.47, 43.1], [6.85, 2.12, 43.25], [6.86, 6.78, 42.5], [1.71, 4.73, 41.54], [1.71, 1.37, 40.98], [1.7, 7.01, 40.61], [6.85, 2.97, 40.6], [1.71, 4.65, 39.04], [6.85, 0.65, 39.0], [6.85, 6.3, 38.8], [6.85, 2.94, 38.17], [1.71, 0.95, 37.32], [1.71, 5.64, 36.68], [1.71, 3.29, 36.48], [6.85, 7.29, 36.44], [1.74, 0.95, 34.9], [6.85, 4.96, 34.84], [6.85, 2.56, 34.63], [6.85, 7.28, 34.01], [1.67, 5.3, 33.0], [1.8, 1.96, 32.5], [1.65, 7.63, 32.36], [6.85, 3.55, 32.43], [5.14, 0.49, 43.14], [3.42, 4.47, 43.1], [3.42, 2.12, 43.25], [3.42, 6.78, 42.5], [5.14, 4.73, 41.54], [5.14, 1.37, 40.98], [5.14, 7.01, 40.61], [3.42, 2.97, 40.6], [5.14, 4.65, 39.04], [3.42, 0.65, 39.0], [3.42, 6.3, 38.8], [3.42, 2.94, 38.17], [5.14, 0.95, 37.32], [5.14, 5.64, 36.68], [5.14, 3.29, 36.48], [3.42, 7.3, 36.47], [5.11, 0.95, 34.9], [3.42, 5.0, 34.84], [3.42, 2.64, 34.6], [3.42, 7.27, 33.94], [5.17, 5.3, 33.0], [5.05, 1.96, 32.5], [5.2, 7.63, 32.36], [3.42, 3.64, 32.32]], "largest_force_eV_per_A": 0.013}, "notes_on_the_results": {"warnings": ["The joined cell has rearranged, moving an atom of Te in Ga₂Te₅ by 1.7 Å, and another search could end elsewhere."]}, "run_times": ["structure search with the learned potential PET-MAD and D3 (90 atoms): 130 s on 16 vCPUs (Intel Xeon).", "r²SCAN+rVV10 potentials and edges of a bulk crystal in our DFT code (7 atoms): 7 s on 16 vCPUs (Intel Xeon).", "HSE06 band edges of a bulk crystal in our DFT code (7 atoms): 8 s on 16 vCPUs (AMD EPYC).", "r²SCAN+rVV10 relaxation of a slab in our DFT code, 3 runs (42 to 90 atoms): 49 to 234 s each on 16 vCPUs (Intel Xeon).", "r²SCAN+rVV10 single point of a slab in our DFT code, 3 runs (42 to 90 atoms): 48 to 339 s each on 16 vCPUs (AMD EPYC, Intel Xeon)."]}